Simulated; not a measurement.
{"series": "Adsorption of EtSH on H-ended (100) faces", "what_changes": "the semiconductor", "about": "These values are gathered from the members' own records, and the series may have further members that aren't given here. A pair of members is compared in the methods that have both. The methods disagree on it if two put it in opposite orders, each by more than any stated margin, and it's otherwise too close to tell if one is within that margin. Signs are counted likewise. A percentage is null where the mean size is within the margin. Agreement between methods doesn't show that they're right.", "quantities": [{"quantity": "adsorption energy, in eV", "methods_and_checks": ["Plane-wave PAW DFT, with one adsorbate in a periodic slab's cell. A learned potential proposed the poses, r²SCAN+rVV10 relaxed the best, and the other functionals took its lowest structure, which they relaxed again on metals and left as it was elsewhere, so another form may be lower in them. Each value is for the lowest structure found in which the adsorbate stays whole, counted from the clean slab and the free adsorbate, and is negative for binding. A member that reacted in every start, or in effect in its lowest structure, is missing. Reactions weren't searched for and no barrier was calculated, so a member with no remark on a lower product may be only metastable too. Members can also differ in their cell, as each one's coverage shows, and unlike surfaces in their slab's thickness and in how fully they're ended."], "members": [{"member": "diamond(100)-(2×1), with one H on each dimer atom", "note": "1.0 per nm²; no bond to the surface; its class is unchecked against measurements", "r²SCAN+rVV10": -0.33, "rev-vdW-DF2": -0.29, "RPBE-D3": -0.32, "HSE06-D3": -0.34, "ωB97M-V": -0.39}, {"member": "Si(100)-(2×1), with one H on each dimer atom", "note": "0.8 per nm²; no bond to the surface; its class is unchecked against measurements", "r²SCAN+rVV10": -0.28, "rev-vdW-DF2": -0.28, "RPBE-D3": -0.27, "HSE06-D3": -0.38, "ωB97M-V": -0.36}, {"member": "Si₀.₅Ge₀.₅(100)-(2×1), with one H on each dimer atom", "note": "0.8 per nm²; no bond to the surface; its class is unchecked against measurements", "r²SCAN+rVV10": -0.28, "rev-vdW-DF2": -0.27, "RPBE-D3": -0.27, "HSE06-D3": -0.38, "ωB97M-V": -0.35}, {"member": "Ge(100)-(2×1), with one H on each dimer atom", "note": "0.8 per nm²; no bond to the surface; its class is unchecked against measurements", "r²SCAN+rVV10": -0.31, "rev-vdW-DF2": -0.27, "RPBE-D3": -0.3, "HSE06-D3": -0.4, "ωB97M-V": -0.39}, {"member": "GaAs(100)-(2×2), ending in As dimers with one H each", "note": "0.8 per nm²; no bond to the surface; its class is unchecked against measurements", "r²SCAN+rVV10": -0.44, "rev-vdW-DF2": -0.39, "RPBE-D3": -0.42, "HSE06-D3": -0.57, "ωB97M-V": -0.52}, {"member": "InP(100)-(2×2), ending in P dimers with one H each", "note": "0.7 per nm²; no bond to the surface; its class is unchecked against measurements", "r²SCAN+rVV10": -0.54, "rev-vdW-DF2": -0.47, "RPBE-D3": -0.51, "HSE06-D3": -0.65, "ωB97M-V": -0.61}], "agreement": {"margin": 0.05, "all methods": {"on_each_member's_sign": {"agree": 6, "disagree": 0}, "on_each_pair's_order": {"agree": 9, "disagree": 0, "too_close_to_tell": 6}}, "rev-vdW-DF2 against r²SCAN+rVV10": {"on_each_member's_sign": {"agree": 6, "disagree": 0}, "on_each_pair's_order": {"agree": 9, "disagree": 0, "too_close_to_tell": 6}, "mean_difference": 0.035, "mean_absolute_difference_as_percent_of_the_mean_size": 9.6, "mean_absolute_difference_in_changes_between_members_as_percent_of_their_mean_size": 26.1}, "RPBE-D3 against r²SCAN+rVV10": {"on_each_member's_sign": {"agree": 6, "disagree": 0}, "on_each_pair's_order": {"agree": 9, "disagree": 0, "too_close_to_tell": 6}, "mean_difference": 0.015, "mean_absolute_difference_as_percent_of_the_mean_size": 4.1, "mean_absolute_difference_in_changes_between_members_as_percent_of_their_mean_size": 7.2}, "HSE06-D3 against r²SCAN+rVV10": {"on_each_member's_sign": {"agree": 6, "disagree": 0}, "on_each_pair's_order": {"agree": 9, "disagree": 0, "too_close_to_tell": 6}, "mean_difference": -0.09, "mean_absolute_difference_as_percent_of_the_mean_size": 24.8, "mean_absolute_difference_in_changes_between_members_as_percent_of_their_mean_size": 36.7}, "ωB97M-V against r²SCAN+rVV10": {"on_each_member's_sign": {"agree": 6, "disagree": 0}, "on_each_pair's_order": {"agree": 9, "disagree": 0, "too_close_to_tell": 6}, "mean_difference": -0.0733, "mean_absolute_difference_as_percent_of_the_mean_size": 20.2, "mean_absolute_difference_in_changes_between_members_as_percent_of_their_mean_size": 7.8}}}]}